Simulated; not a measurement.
{"title": "The binding of C–C pairs in NiAl", "host": {"structure": "CsCl type", "space_group": "Pm-3m (221)", "sites_in_the_supercell": 108, "its_shortest_side_Å": 12.1}, "method": "Plane-wave PAW DFT in VASP 6.6.1, at 0 K and with no zero-point energy, in one periodic supercell of the ideal crystal. The learned potential PET-MAD proposed starts, and r²SCAN relaxed them. PBEsol and RPBE are single points on those structures, scaled to each one's own volume, and might themselves prefer others. All three share r²SCAN's corrections for a denser k-mesh and for elastic images. Relaxations were at a fixed lattice, at 420 eV on a 2×2×2 Γ-centred mesh. The pairs' began shaken, and any symmetry that they nearly ended with was then made exact. The guests' values are from final single points at 500 eV, on a 4×4×4 Γ-centred mesh, with Gaussian smearing of 0.2 eV extrapolated to none. The denser mesh is 6×6×6 Γ-centred, with r²SCAN's density held, so VASP warns of its stress and forces, which aren't used. The potential relaxed 45 placings of the pair, and r²SCAN 6 of those: the nearest few, and the potential's lowest. So a lower form, or a bound one further apart, can have been missed. Of the forms that the potential's lowest led to, 1 lay over 0.12 eV above r²SCAN's lowest at the relaxations' settings, and went no further. Sites are compared without the correction for images, with each of the host's elements equally far under its pure form, and another composition can favour another site. No run with a guest had spin.", "definitions": "A binding energy is the total energy of the two lone guests' cells, less that of the pair's cell and the perfect one, so it's positive where they attract. It's corrected for each cell's elastic energy with its periodic images, by point dipoles in an anisotropic continuum, from r²SCAN's stresses and stiffness in all three methods. Each guest is on the site that r²SCAN found lowest for it alone, of those listed as tried, and may shift in a pair. Only the lowest place of each sort is given, and another, such as a second kind of void, can lie within 0.03 eV. The host lacks only the atoms that the guests replace. No further vacancy, antisite or third guest takes part, and nothing precipitates, though any of those may lie far lower. Spins are collinear, with no spin–orbit coupling. A relaxation volume is that by which the free crystal would swell, and a moment is that in the atom's own sphere. A guest's neighbours are the host's atoms up to 0.35 Å beyond its nearest. A lone guest's offset of under 0.1 Å from its site may only be left from a shaken start.", "lab_check": "Pairs in compounds haven't been checked against measurements.", "known_errors": "The cell's size is probably the largest error. Going from 108 to 256 atoms moved r²SCAN's binding energy of the closest pair by 0.004 eV (2%) for Al–Al in Cu and 0.005 (10%) for Cu–Cu in Al, but by 0.08 (48%) for Ti–O in Al, whose greatest fell by 0.06 (60%). So one of under about 0.1 eV may be the cell's, even where the methods agree. Relaxing at the coarser settings can leave 0.02 eV, which is 20% of a weak binding of 0.1 eV. In five cases, denser meshes moved r²SCAN's by up to 0.024 eV (at most 14% of a case's largest), and the other two methods', with the shared correction, by up to 0.04 (at most 42%). In two, a higher cutoff with harder datasets moved them by up to 0.008 eV (5%). Those tests moved a lone guest's relaxation volume by up to 1.3 Å³ (20%). A harder search with the same potential, from another seed, found no lower pair in 6 of 6 cases. All these tests were in Al or Cu, but for one of the self-consistent mesh in Mo. Halving the smearing moves a binding energy by 0.005 eV on average (5% of a weak one), and by up to 0.025. No second code has repeated these values.", "host's_volume_per_atom_Å³": {"r²SCAN": 11.72, "PBEsol": 11.73, "RPBE": 12.4}, "lone_guests_in_r²SCAN": {"C": {"site": "off-centre in a vacancy of Ni", "other_sites_tried_eV_above_it": {"started in a vacancy of Al, but a host atom then left its own site": 0.35, "between the sites": 0.04}, "neighbours_Å": "1 Ni at 1.94, 4 Al at 2.00", "off_its_site_Å": 1.14, "Bader_charge": -2.41, "relaxation_volume_Å³": 2.4, "principal_elastic_dipoles_eV": [2.2, 2.2, 3.6]}}, "pairs": [{"distance_Å": 1.39, "binding_energy_eV": {"r²SCAN": 1.523, "PBEsol": 1.502, "RPBE": 1.4}, "of_which_the_corrections_eV": {"for_images": 0.001, "to_the_densest_mesh": -0.005}, "r²SCAN": {"their_sites'_distance_Å": 2.86, "shared_neighbours": 2, "change_in_relaxation_volume_Å³": -1.8, "host's_largest_move_Å": 0.16, "first C": {"neighbours_Å": "2 Al at 2.04, 2 Al at 2.08", "off_its_site_Å": 1.86, "Bader_charge": -1.68}, "second C": {"neighbours_Å": "1 Ni at 1.98, 2 Al at 2.06, 2 Al at 2.20", "off_its_site_Å": 0.94, "Bader_charge": -1.62}}}, {"distance_Å": 2.97, "binding_energy_eV": {"r²SCAN": 0.219, "PBEsol": 0.184, "RPBE": 0.195}, "of_which_the_corrections_eV": {"for_images": 0.009, "to_the_densest_mesh": 0.011}, "r²SCAN": {"their_sites'_distance_Å": 4.05, "shared_neighbours": 2, "change_in_relaxation_volume_Å³": 0.3, "host's_largest_move_Å": 0.25, "first C": {"neighbours_Å": "1 Ni at 1.94, 2 Al at 1.99, 2 Al at 2.02", "off_its_site_Å": 1.16, "Bader_charge": -2.38}, "second C": {"neighbours_Å": "1 Ni at 1.94, 2 Al at 1.99, 2 Al at 2.02", "off_its_site_Å": 1.16, "Bader_charge": -2.38}}}, {"distance_Å": 3.18, "binding_energy_eV": {"r²SCAN": 0.3, "PBEsol": 0.245, "RPBE": 0.24}, "of_which_the_corrections_eV": {"for_images": 0.011, "to_the_densest_mesh": -0.007}, "r²SCAN": {"their_sites'_distance_Å": 2.86, "shared_neighbours": 1, "change_in_relaxation_volume_Å³": -0.3, "host's_largest_move_Å": 0.23, "first C": {"neighbours_Å": "1 Ni at 1.96, 1 Al at 1.98, 1 Al at 1.99, 1 Al at 2.01, 1 Al at 2.03", "off_its_site_Å": 1.13, "Bader_charge": -2.47}, "second C": {"neighbours_Å": "1 Ni at 1.96, 1 Al at 1.98, 1 Al at 1.99, 1 Al at 2.01, 1 Al at 2.03", "off_its_site_Å": 1.13, "Bader_charge": -2.47}}}, {"distance_Å": 3.43, "binding_energy_eV": {"r²SCAN": 0.412, "PBEsol": 0.365, "RPBE": 0.329}, "of_which_the_corrections_eV": {"for_images": 0.008, "to_the_densest_mesh": 0.004}, "r²SCAN": {"their_sites'_distance_Å": 2.86, "shared_neighbours": 0, "change_in_relaxation_volume_Å³": -1.2, "host's_largest_move_Å": 0.22, "first C": {"neighbours_Å": "1 Ni at 1.97, 2 Al at 1.98, 2 Al at 2.03", "off_its_site_Å": 1.11, "Bader_charge": -2.46}, "second C": {"neighbours_Å": "1 Ni at 1.97, 2 Al at 1.98, 2 Al at 2.03", "off_its_site_Å": 1.11, "Bader_charge": -2.46}}}, {"distance_Å": 3.62, "binding_energy_eV": {"r²SCAN": -0.008, "PBEsol": -0.009, "RPBE": 0.008}, "of_which_the_corrections_eV": {"for_images": 0.007, "to_the_densest_mesh": -0.008}, "r²SCAN": {"their_sites'_distance_Å": 4.96, "shared_neighbours": 1, "change_in_relaxation_volume_Å³": 0.8, "host's_largest_move_Å": 0.25, "first C": {"neighbours_Å": "1 Ni at 1.93, 1 Al at 1.99, 1 Al at 2.00, 1 Al at 2.01, 1 Al at 2.02", "off_its_site_Å": 1.19, "Bader_charge": -2.43}, "second C": {"neighbours_Å": "1 Ni at 1.93, 1 Al at 1.99, 1 Al at 2.00, 1 Al at 2.01, 1 Al at 2.02", "off_its_site_Å": 1.19, "Bader_charge": -2.43}}}], "greatest_binding_energy_of_these_eV": {"r²SCAN": 1.523, "PBEsol": 1.502, "RPBE": 1.4}, "the_methods'_agreement": {"the_closest_form": "attracts in r²SCAN, PBEsol and RPBE", "each_method's_lowest_form": "attracts in r²SCAN, PBEsol and RPBE", "methods_that_prefer_another_form_than_r²SCAN's_by_over_0.02_eV": "none"}, "pairing_constant": {"about": "The number of pairs over the product of the lone guests' numbers, all three counted per host atom, in a dilute solution at equilibrium. It's summed over the listed forms that bind, each by its number of orientations, and has no vibrational or magnetic entropy, so it's good only to an order of magnitude at best. It's less sure where a lone guest rattles on its site, as F does in Cu, whose 24 orientations could as well count as one. The guests may not move fast enough to reach it.", "log10_at_100_°C": {"r²SCAN": 20.7, "PBEsol": 20.4, "RPBE": 19.0}, "log10_at_400_°C": {"r²SCAN": 11.5, "PBEsol": 11.4, "RPBE": 10.6}}, "atoms_near_r²SCAN's_lowest_pair_Å": "C 0.00 0.00 0.00; C -0.91 -1.05 0.00; Ni -2.88 -0.95 0.00; Al 1.41 0.46 -1.40; Al 1.41 0.46 1.40; Al -1.39 -2.44 -1.45; Al -1.39 -2.44 1.45; Al -1.38 0.50 1.48; Al -1.38 0.50 -1.48; Ni 0.07 -3.91 0.00; Al 1.46 -2.42 -1.44; Al 1.46 -2.42 1.44; Ni 2.94 -1.02 0.00; Ni 0.06 -1.02 -3.02; Ni 0.06 -1.02 3.02", "doubts": ["Each guest replaces an atom of its own. The two weren't tried in place of a single atom, which may be lower.", "Some of these results are doubtful; see the notes after them."], "notes_on_the_results": {"doubts": ["For the lone C, a position between the sites lies only 0.04 eV higher, so it may be the real one.", "Alone, C is in effect an interstitial bound to a vacancy, so part of a binding may be to the vacancy."]}, "run_times": ["a reference's energy against its size, by r²SCAN in VASP, 3 runs (2 to 4 atoms): 86 to 297 s each on 32 vCPUs (AMD EPYC).", "a reference's energy against its size, by PBEsol in VASP (2 atoms): 44 s on 32 vCPUs (AMD EPYC).", "a reference's energy against its size, by RPBE in VASP (2 atoms): 51 s on 32 vCPUs (AMD EPYC).", "a relaxation by r²SCAN at the quick settings, in VASP, 15 runs (108 to 109 atoms): 941 to 6,572 s each on 32 vCPUs (AMD EPYC, Intel Xeon).", "the strained host, for its stiffness, by r²SCAN in VASP, 6 runs (2 atoms): 2,172 to 2,793 s each on 32 vCPUs (AMD EPYC, Intel Xeon).", "tests of the perfect cell for a distortion and a moment, by r²SCAN in VASP (108 atoms): 7,415 s on 32 vCPUs (AMD EPYC).", "a single point by r²SCAN at the final settings, and on a denser mesh with its density held, in VASP, 10 runs (108 to 109 atoms): 1,847 to 11,590 s each on 32 vCPUs (AMD EPYC, Intel Xeon).", "a search with the learned potential PET-MAD, 7 runs: 41 to 122 s each on 8 vCPUs (AMD EPYC).", "a single point by PBEsol at the final settings, in VASP, 7 runs (108 atoms): 435 to 2,747 s each on 32 vCPUs (AMD EPYC, Intel Xeon).", "a single point by RPBE at the final settings, in VASP, 7 runs (108 atoms): 656 to 3,096 s each on 32 vCPUs (AMD EPYC, Intel Xeon)."]}